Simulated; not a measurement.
{"formula": "Ba3Ti4Nb4O21", "space_group": "C2/c", "property": "band gap", "method": {"name": "HSE06, without phonons or spin–orbit coupling, but for the values that name the coupling", "program": "dft", "known_error": "In our tests on 25 oxides of early transition metals to which it gave 2 to 4 eV, HSE06 missed the measured gap, mostly an edge of absorption, by 0.4 eV on average, and was usually too wide."}, "structure": {"cell": {"a": 15.638, "b": 9.089, "c": 11.765, "beta": 90.08}, "sites": [["Ba", "4e", 0, 0.0884, 0.25], ["Ba", "8f", 0.1995, 0.2961, 0.75], ["Ti", "8f", 0.002, 0.2564, 0.5951], ["Ti", "8f", 0.1231, 0.3811, 0.4089], ["Nb", "8f", 0.12, 0.3722, 0.0958], ["Nb", "8f", 0.1646, 0.0077, 0.4968], ["O", "4e", 0, 0.7092, 0.25], ["O", "8f", 0.0008, 0.2934, 0.4258], ["O", "8f", 0.083, 0.1034, 0.9045], ["O", "8f", 0.086, 0.1052, 0.6028], ["O", "8f", 0.1004, 0.3987, 0.9265], ["O", "8f", 0.1002, 0.4028, 0.252], ["O", "8f", 0.1017, 0.3977, 0.573], ["O", "8f", 0.1563, 0.175, 0.3979], ["O", "8f", 0.1567, 0.1725, 0.1061], ["O", "8f", 0.2392, 0.4268, 0.4015], ["O", "8f", 0.2413, 0.4259, 0.1005]], "relaxed_in": "r²SCAN", "starting_structure": "a guess, made by putting other elements into another crystal's structure, and relaxing or resizing it with learned potentials"}, "values": {"band_gap_eV": 3.55, "gap_type": "direct", "valence_top_at": "Γ", "conduction_bottom_at": "Γ", "least_direct_gap_eV": 3.55, "band_gap_with_spin_orbit_eV": 3.55}, "ground_state": {"method": "r²SCAN", "program": "dft", "energy_above_hull_meV_per_atom": 0, "band_gap_eV": 2.53, "magnetic_order": "none"}, "notes_on_the_results": {"notes": ["Spin–orbit coupling doesn't change the gap in r²SCAN on this structure, and so is taken not to change HSE06's."]}, "run_times": {"this_property": ["HSE06 single point with band energies (64 atoms, 16 k-points, bands at 3 k-points): 69 s on 32 vCPUs (AMD EPYC).", "r²SCAN+SOC single point with band energies (64 atoms, 18 k-points, with a search for the band edges over many further k-points): 85 s on 16 vCPUs (AMD EPYC).", "Together these used 59 vCPU-minutes.", "Of these, the runs added for a study of the band edges with spin–orbit coupling (methods run: r²SCAN+SOC) used 23 vCPU-minutes.", "A calculation may also rest on runs that weren't added for it."]}}